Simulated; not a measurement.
{"property": "cleavage with guests", "host": "LiNbO3", "host_structure": "LiNbO3-type", "plane": "(0 1 -1 2)", "guest": "H between sites", "coverage": "7.08 per nm², which is 2 in 1 of the plane's own cells", "series": ["The cleavage of LiNbO3-type LiNbO3 on (0 1 -1 2), with guests between sites, 2 in 1 cell", "The cleavage of LiNbO3-type LiNbO3 on (0 1 -1 2), with H between sites"], "definition": "The guests lie in an ordered sheet at the cut. The work of separation is the energy to part the crystal at a cut, per unit area, and so is the sum of the two new faces' energies. The rigid one moves the two sides apart with no atom relaxed, and the traction is its slope with the opening. The relaxed work's change for each guest is the guest's energy on the new face less that in the crystal, which is the segregation energy in Rice and Wang's theory of embrittlement. A negative one weakens the crystal. The number of guests is fixed, as in a fast fracture, and every cell is neutral. The relaxed work takes them from their lowest form in the crystal to their lowest on a face, and the rigid one parts the crystal as it has relaxed around them. The rigid values are those of one cut. The cut one layer further along, or one that leaves the guests on the other half, can be weaker. Other defects of the same atoms in the crystal, such as a guest on a host atom's site, with that atom pushed out, weren't searched, and may be lower. The z axis is the plane's normal, so a slab's upper face is (0 1 -1 2).", "method": "r²SCAN in VASP 6.6.1 (a patched build), on 30 sites that are 11.2 Å thick, in a cell of 5.14 × 5.50 Å, with about 12.5 Å of vacuum once they're apart. The learned potential PET-MAD ranked the plane's cuts, of which r²SCAN's lowest was taken, and searched the clean faces for a reconstruction in this cell. It then relaxed the guest from a grid over the faces and from just under them, with the second on either face or in a molecule, and from the crystal's empty spheres and bonds near the cut, in 801 relaxations. r²SCAN relaxed the lowest forms, and every value and structure here is DFT's. In the crystal the plane's lattice and the cell's lean were held, and its height relaxed on the coarser mesh, so the traction at no opening isn't quite zero. Moments were tried with the guest in the crystal. Proposed forms in which a layer peels off were left out, since in a metastable crystal they begin another phase. So were clean faces on which the search's heat or hard shakes had put an atom on another element's site, or sunk one metal below another, which takes diffusion. The slab's middle, with 10 of its atoms, was held as in the crystal. The rest was relaxed on 8 k-points, and the energy is on 25 k-points, with Gaussian smearing of 0.07 eV and, where its faces differ, a dipole correction. A relaxation had that only if the slab has a gap and its two vacuum levels differ by over 1 eV. The closed cell has the same points in the plane, and its cut was opened by lengthening its third vector, with fewer points along that as it opens. All values are from plane waves to 600 eV and the PAW datasets Li_sv_GW, Nb_sv_GW, O_GW_new and H_GW. Stresses were corrected for the basis's Pulay stress. Moments, parallel on each face, were tried on the atoms that lose bonds, in the rigid cut and in any low slab with a gap under 0.6 eV. A magnetic state is given if it's over 4 meV lower, so where moments are just setting in, a traction can be too high by a few per cent of the peak. PBEsol and r²SCAN+rVV10 repeated the key energies, and the traction at r²SCAN's peak, as single points on its structures, strained to their own lattices, but for r²SCAN+rVV10, which is on r²SCAN's. HSE06 repeated the relaxed work on the unstrained structures and 8 k-points, with r²SCAN's change to the finer mesh added. The other functionals had the starting moments of r²SCAN's magnetic states, and tried no others. Bader's charges are from critic2. Neighbours are listed out to 2.29 Å, or to 1.22 times the nearest one's distance if that is more, and gaps are those on the k-mesh. There is no spin–orbit coupling, zero-point motion or temperature.", "known_errors": "Values of this sort haven't been checked against measurements. In a few tests, a finer k-mesh, a thicker slab or single points in a second code, our DFT code, moved a guest's change in the relaxed work by about 0.01 eV, or under 1% of its cell's work. A harder search of 9 random cases moved none by over 0.01 eV. Those forms are included, but a face, or a guest on a site, may have a lower one too. The changes in the rigid work and the traction depend far more on the guest's form, and on how it lies to the cut: with N in AlN, two equally low forms give the first as 0.0 and −1.0 eV. ", "doubts": ["The cut's two faces differ, and charge or a field can pass between them through so thin a slab. The work may then depend on its thickness.", "Some of these results are doubtful; see the notes after them."], "change_in_the_relaxed_work_eV_per_guest": {"r2SCAN": -0.84, "PBEsol": -0.73, "r2SCAN+rVV10": -0.83, "HSE06": -0.84}, "agreement_on_that_change": "The methods agree on the sign. They span 0.11 eV, or 14% of their mean size.", "change_in_the_relaxed_work_percent": {"r2SCAN": -52.9, "PBEsol": -50.6, "r2SCAN+rVV10": -43.7, "HSE06": -61.4}, "change_in_the_rigid_work_eV_per_guest": {"r2SCAN": -0.34, "PBEsol": -0.31, "r2SCAN+rVV10": -0.35}, "change_in_the_peak_traction_percent": {"r2SCAN": -16.8, "PBEsol": -16.8, "r2SCAN+rVV10": -15.6}, "agreement_on_the_traction's_change": "The methods agree on the sign. They span 1.2 percentage points, or 7% of their mean size.", "relaxed_work_of_separation_J_per_m2": {"with_guests": {"r2SCAN": 0.844, "PBEsol": 0.809, "r2SCAN+rVV10": 1.221, "HSE06": 0.602}, "clean": {"r2SCAN": 1.793, "PBEsol": 1.636, "r2SCAN+rVV10": 2.17, "HSE06": 1.559}}, "peak_traction_GPa": {"with_guests": {"r2SCAN": 15.5, "PBEsol": 15.1, "r2SCAN+rVV10": 16.8}, "clean": {"r2SCAN": 18.6, "PBEsol": 18.2, "r2SCAN+rVV10": 19.9}}, "cut": {"bonds_broken_in_the_cell": "2 Li–O of 2.05 Å, 2 Nb–O of 2.13 Å, 4 Li–O of 2.24 Å", "outermost_atoms": "2 Li on the upper face and 2 O on the lower", "gap_between_its_atomic_planes_ang": 0.98}, "perfect_crystal_r2SCAN": {"space_group": "R3c (161)", "conventional_cell_to_which_the_indices_refer": {"a_ang": 5.136, "c_ang": 13.883, "gamma": 120.0}, "gap_eV": 4.0, "atoms": [{"element": "O", "neighbours_ang": "1 Nb at 1.879, 1 Li at 2.049, 1 Nb at 2.135, 1 Li at 2.238", "bader_charge_e": -1.25}, {"element": "Nb", "neighbours_ang": "3 O at 1.879, 3 O at 2.135", "bader_charge_e": 2.85}, {"element": "Li", "neighbours_ang": "3 O at 2.049, 3 O at 2.238", "bader_charge_e": 0.9}]}, "guest_in_the_crystal_r2SCAN": {"guests": [{"distance_from_the_cut's_middle_ang": 1.11, "neighbours_ang": "1 H at 0.732, 1 Li at 1.775, 1 O at 1.881, 1 O at 2.199", "bader_charge_e": 0.01}, {"distance_from_the_cut's_middle_ang": 1.71, "neighbours_ang": "1 H at 0.732, 1 Li at 1.786, 1 O at 2.000, 1 O at 2.174, 1 O at 2.256", "bader_charge_e": -0.04}], "expansion_along_the_normal_ang": 0.24, "gap_eV": 3.44, "starts_on_the_coarser_mesh": [{"start": "one of the search's", "energy_eV": 0.25, "guests": [{"distance_from_the_cut's_middle_ang": 0.65, "neighbours_ang": "1 O at 0.980, 1 O at 1.925, 1 Li at 2.235"}, {"distance_from_the_cut's_middle_ang": 0.45, "neighbours_ang": "1 O at 0.989, 1 O at 1.761, 1 Li at 2.246"}]}, {"start": "one of the search's", "energy_eV": 0.36, "guests": [{"distance_from_the_cut's_middle_ang": 0.73, "neighbours_ang": "1 O at 0.984, 1 O at 1.811, 1 Li at 2.198"}, {"distance_from_the_cut's_middle_ang": 1.24, "neighbours_ang": "1 O at 0.980, 1 O at 1.859"}]}, {"start": "one of the search's", "energy_eV": 0.44, "guests": [{"distance_from_the_cut's_middle_ang": 0.74, "neighbours_ang": "1 O at 0.980, 1 O at 1.915, 1 Li at 2.214"}, {"distance_from_the_cut's_middle_ang": 0.99, "neighbours_ang": "1 O at 1.011, 1 O at 1.628, 1 Li at 2.216"}]}, {"start": "one of the search's", "ended": "as the one given"}, {"start": "a trial of moments on every atom", "energy_eV": 0.21, "guests": [{"distance_from_the_cut's_middle_ang": 0.65, "neighbours_ang": "1 O at 0.979, 1 O at 1.927, 1 Li at 2.239", "moment_muB": 0.0}, {"distance_from_the_cut's_middle_ang": 0.45, "neighbours_ang": "1 O at 0.987, 1 O at 1.760, 1 Li at 2.249", "moment_muB": 0.0}]}, {"start": "a trial of moments on every atom", "energy_eV": 0.34, "guests": [{"distance_from_the_cut's_middle_ang": 0.72, "neighbours_ang": "1 O at 0.985, 1 O at 1.805, 1 Li at 2.202", "moment_muB": 0.0}, {"distance_from_the_cut's_middle_ang": 1.25, "neighbours_ang": "1 O at 0.980, 1 O at 1.840", "moment_muB": 0.0}]}, {"start": "a trial of moments on every atom", "energy_eV": 0.37, "guests": [{"distance_from_the_cut's_middle_ang": 0.74, "neighbours_ang": "1 O at 0.981, 1 O at 1.909, 1 Li at 2.217", "moment_muB": 0.0}, {"distance_from_the_cut's_middle_ang": 0.98, "neighbours_ang": "1 O at 1.006, 1 O at 1.637, 1 Li at 2.218", "moment_muB": 0.0}]}, {"start": "a shake of the best", "energy_eV": 0.0}], "structure": {"cell_ang": [[5.136, 0.0, 0.0], [0.0, 5.496, 0.0], [-2.568, -1.704, 11.476]], "atoms_ang": ["O -1.506 4.438 0.685", "O -0.993 7.219 0.556", "Nb 2.604 -2.510 1.291", "Nb -0.009 5.753 1.233", "O 0.969 3.883 1.494", "O 1.676 6.610 1.489", "O 3.254 2.933 3.021", "O -0.620 5.714 2.986", "Li 2.585 0.814 3.413", "Li 0.044 9.105 3.382", "O 1.036 2.097 4.340", "O 1.587 4.831 4.357", "Nb 5.180 -4.849 5.033", "Nb 2.591 3.378 5.044", "O 3.512 1.490 5.311", "O 4.242 4.252 5.308", "O 5.823 0.620 6.760", "O 1.956 3.330 6.785", "Li 5.182 -1.524 7.141", "Li 2.629 6.661 7.197", "O 3.705 -0.334 8.185", "O 4.186 2.435 8.122", "Nb 7.782 -7.281 8.816", "Nb 5.187 0.988 8.851", "O 6.200 -0.791 8.961", "O 6.888 1.819 9.060", "O 8.220 -1.815 10.627", "O 4.560 0.857 10.622", "Li 7.750 -3.998 10.978", "Li 5.093 4.496 11.162", "H -4.885 2.888 10.470", "H 0.032 3.257 9.878"]}}, "guest_on_a_face_r2SCAN": {"guests": [{"face": "upper", "height_over_the_host's_outermost_atom_ang": 1.22, "neighbours_ang": "1 H at 0.750, 1 Li at 2.287", "bader_charge_e": 0.03}, {"face": "upper", "height_over_the_host's_outermost_atom_ang": 1.49, "neighbours_ang": "1 H at 0.750", "bader_charge_e": -0.04}], "slab_gap_eV": 2.92, "ionisation_energy_of_the_highest_filled_level_which_may_be_a_surface_state_eV": {"upper_face": 5.52, "lower_face": 6.49}, "starts_on_the_coarser_mesh": [{"start": "one of the search's", "ended": "as the one given"}, {"start": "one of the search's", "energy_eV": 0.0}, {"start": "one of the search's", "energy_eV": 0.0}, {"start": "one of the search's", "energy_eV": 0.0}, {"start": "a shake of the best", "energy_eV": 0.0}], "structure": {"cell_ang": [[5.136, 0.0, 0.0], [0.0, 5.496, 0.0], [0.0, 0.0, 22.8]], "atoms_ang": ["O -1.402 4.393 6.147", "O -1.162 7.142 6.147", "Nb 2.681 -2.464 6.886", "Nb -0.110 5.781 6.886", "O 1.101 4.097 7.020", "O 1.471 6.845 7.020", "O 3.264 2.992 8.627", "O -0.694 5.740 8.626", "Li 2.511 0.885 8.999", "Li 0.058 9.130 8.999", "O 0.997 2.151 9.995", "O 1.571 4.899 9.995", "Nb 5.136 -4.801 10.642", "Nb 2.568 3.443 10.642", "O 3.486 1.540 10.948", "O 4.219 4.288 10.948", "O 5.790 0.608 12.402", "O 1.915 3.356 12.402", "Li 5.136 -1.503 12.756", "Li 2.568 6.742 12.756", "O 3.562 -0.232 13.755", "O 4.141 2.520 13.751", "Nb 7.706 -7.177 14.446", "Nb 5.132 1.072 14.444", "O 6.030 -0.839 14.734", "O 6.812 1.910 14.732", "O 8.326 -1.829 16.159", "O 4.507 0.918 16.149", "Li 7.984 -3.719 16.311", "Li 4.844 4.534 16.292", "H 2.170 5.461 17.529", "H 1.663 0.447 17.800"]}}, "clean_slab_r2SCAN": {"slab_gap_eV": 2.9, "ionisation_energy_of_the_highest_filled_level_which_may_be_a_surface_state_eV": {"upper_face": 5.47, "lower_face": 6.48}, "largest_move_from_the_crystal's_sites_ang": 0.41}, "rigid_opening_with_guests_r2SCAN": {"columns": ["opening_ang", "energy_J_per_m2", "traction_GPa", "gap_eV"], "rows": ["0 | 0.0 | -0.07 | 3.44", "0.25 | 0.2 | 13.2 | 3.38", "0.45 | 0.493 | 15.5 | 3.26", "0.65 | 0.797 | 14.6 | 3.16", "0.9 | 1.132 | 12.0 | 3.07", "1.4 | 1.603 | 7.01 | 2.94", "2.2 | 1.952 | 2.45 | 2.94", "apart | 2.182 | – | 3.14"]}, "rigid_opening_clean_r2SCAN": {"columns": ["opening_ang", "energy_J_per_m2", "traction_GPa", "gap_eV"], "rows": ["0 | 0.0 | 0.01 | 4.0", "0.25 | 0.236 | 15.7 | 3.69", "0.45 | 0.59 | 18.6 | 3.36", "0.65 | 0.96 | 17.9 | 3.07", "0.9 | 1.373 | 15.0 | 2.77", "1.4 | 1.953 | 8.55 | 2.35", "2.2 | 2.377 | 3.0 | 2.06", "apart | 2.574 | – | 2.02"]}, "notes_on_the_results": {"doubts": ["The clean slab's relaxation reaches its held middle, whose bonds changed by up to 2.8% and whose forces reach 1.6 eV/Å. So a thicker slab may give a lower work."]}, "run_times": ["r²SCAN relaxation of the crystal, in VASP (10 atoms): 653 s on 32 vCPUs (AMD EPYC).", "a search of cuts and their faces on the learned potential PET-MAD (30 atoms): 746 s on 16 vCPUs (AMD EPYC).", "r²SCAN relaxation of a slab, in VASP, 13 runs (30 to 32 atoms): 558 to 6,277 s each on 16 vCPUs (AMD EPYC, Intel Xeon).", "r²SCAN relaxation of a slab, from a shake, in VASP, 3 runs (30 to 32 atoms): 2,121 to 2,269 s each on 16 vCPUs (AMD EPYC, Intel Xeon).", "a search of faces in a wider cell on the learned potential PET-MAD (30 atoms): 434 s on 16 vCPUs (AMD EPYC).", "a search of a guest's sites on the learned potential PET-MAD (30 atoms): 597 s on 16 vCPUs (AMD EPYC).", "r²SCAN single point of the closed cell, in VASP, 5 runs (30 to 32 atoms): 86 to 558 s each on 16 vCPUs (AMD EPYC, Intel Xeon).", "r²SCAN single point of a slab, in VASP, 8 runs (30 to 32 atoms): 315 to 1,536 s each on 16 vCPUs (AMD EPYC, Intel Xeon).", "r²SCAN single point of a partly opened cut, in VASP, 12 runs (30 to 32 atoms): 266 to 1,042 s each on 16 vCPUs (AMD EPYC, Intel Xeon).", "PBEsol relaxation of the crystal, in VASP (10 atoms): 86 s on 32 vCPUs (AMD EPYC).", "PBEsol single point of the closed cell, in VASP, 2 runs (30 to 32 atoms): 184 to 535 s each on 16 vCPUs (AMD EPYC).", "PBEsol single point of a slab, in VASP, 4 runs (30 to 32 atoms): 313 to 520 s each on 16 vCPUs (AMD EPYC).", "PBEsol single point of a partly opened cut, in VASP, 2 runs (30 to 32 atoms): 245 to 459 s each on 16 vCPUs (AMD EPYC).", "r²SCAN+rVV10 single point of the closed cell, in VASP, 2 runs (30 to 32 atoms): 302 to 762 s each on 16 vCPUs (AMD EPYC).", "r²SCAN+rVV10 single point of a slab, in VASP, 4 runs (30 to 32 atoms): 505 to 782 s each on 16 vCPUs (AMD EPYC).", "r²SCAN+rVV10 single point of a partly opened cut, in VASP, 2 runs (30 to 32 atoms): 386 to 643 s each on 16 vCPUs (AMD EPYC).", "HSE06 single point of the closed cell, in VASP, 2 runs (30 to 32 atoms): 1,173 to 1,561 s each on 32 vCPUs (Intel Xeon).", "HSE06 single point of a slab, in VASP, 2 runs (30 to 32 atoms): 1,842 to 2,375 s each on 32 vCPUs (AMD EPYC).", "a search of a guest's sites in the crystal on the learned potential PET-MAD (30 atoms): 349 s on 16 vCPUs (AMD EPYC).", "r²SCAN relaxation of the crystal with its guest, in VASP, 7 runs (32 atoms): 1,002 to 2,408 s each on 16 vCPUs (AMD EPYC, Intel Xeon).", "r²SCAN relaxation of the crystal with its guest, from a shake, in VASP (32 atoms): 1,641 s on 16 vCPUs (AMD EPYC)."]}